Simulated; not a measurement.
{"material": "P-3m1 TiSe₂(0001) on P3₁21 GaPO₄(0001)", "family": "metals on semiconductors and insulators", "design": {"substrate": "GaPO4", "film": "TiSe2", "fit": 1}, "method": "One abrupt interface between two stoichiometric slabs in vacuum, at 0 K, with the film strained to the substrate. Indices are on the axes of each space group's standard setting. Each crystal was relaxed beforehand in r²SCAN+rVV10 in VASP. The learned potential PET-MAD ranked its faces and endings, and with D3 chose the arrangement, and but for magnetic metals and some other magnets set the film's thinning and inner displacements and each slab's far face, which DFT holds as they are. r²SCAN+rVV10 in our DFT code (PAW, 480 eV, dipole correction) relaxed up to 6 Å on each side of the interface, and the same atoms of each slab alone, for up to three pairs of endings. The values are those of the pair with the highest work of separation less the cost of its two cuts, which is the potential's less what the bare slabs gain in DFT. Band edges are those of the unstrained bulk crystals in HSE06, plus any spin–orbit shift from r²SCAN in VASP, lined up by the atoms' potentials in each slab's middle, and followed to the interface along any field there.", "check_against_measurements": {"summary": "The barriers were compared with published measurements on 249 pairs, whatever face was measured and with a pair's two barriers related by its measured gap, and were 0.45 eV off for electrons and 0.53 for holes (root mean square), with the largest misses on wide gaps. Their differences between two substrates under one metal beat predicting none, though for electrons only narrowly without the gaps of over 5 eV, but those between two metals on one substrate didn't: they were 0.44 eV off against 0.38, though 70% of those measured at 0.2 eV or more had the right sign. The works were compared with those of 62 pairs, mostly from liquid drops on ceramics or glass and then raised by 28% (the median by which the solid metals' calculated surface energies exceed their liquids' measured surface tensions), and were 0.76 J/m² too high on average, most of all on nitrides, SiC and diamond, and their differences were worse than predicting none (1.04 against 0.54 J/m²). The dipole is unchecked. Where two metals' barriers were calculated to differ by 0.65 eV or more, the measured difference was typically a third of that, so a ranking of metals is the calculation's, and may not hold in real contacts. The 25 electron barriers that were calculated at 0.6 eV or less, with 1.5 eV or more for holes, were 0.5 eV too low on average. About a fifth of the library was added after this comparison: most of its magnets, ordered alloys and semimetals, every crystal of over 24 atoms, and those with Pr, Nd or a noble gas. Eleven electron barriers with those metals, seven of them Cr's, were then 0.77 eV off, or 0.43 without Cr on BN, which was 2.2 eV too low. Three more were stopped unfinished.", "properties": {"electron barrier": {"bar": "missed, with an error in a change of substrate of 0.63 eV, against a bar of 0.40 and 1.31 for predicting no change", "least_change_taken_as_resolved": "0.65 eV"}, "hole barrier": {"bar": "missed, with an error in a change of substrate of 0.80 eV, against a bar of 0.40 and 1.71 for predicting no change", "least_change_taken_as_resolved": "0.8 eV"}}, "failed": {"a barrier's change between two metals on one substrate": "an error of 0.44 eV, against a bar of 0.40 and 0.38 for predicting no change", "work of separation": "an error in a change of 1.04 J/m², against a bar of 0.45 and 0.54 for predicting no change"}}, "known_limit": "Against measurements of liquid metals on crystals with a gap, this method's works of separation did worse than predicting no change. They are those of ideal, clean faces, and can be many times the measured ones, above all on diamond, SiC and nitrides.", "warnings": ["Nothing tests how far the two crystals would react in time, or whether this interface could be grown. Other faces, endings or oxygen contents can give very different values."], "caution": "Some of these results are doubtful; see the notes after them.", "substrate": {"formula": "GaPO4", "space_group": "P3_121", "lattice_lengths_A": [4.842, 4.842, 11.032], "face": "(0001)", "cells_in_the_ending": 2, "outer_planes_before_relaxing": "Ga, O₂ at 0.6 Å, O₂ at 1.4 Å, P₂ at 1.8 Å", "on_the_relaxed_bare_face": "each element's outermost atom lies at a depth of 0.0 Å for O, 0.5 Å for Ga and 1.3 Å for P", "hse06_gap_eV": 6.71, "r2scan_rvv10_gap_without_spin_orbit_coupling_eV": 5.38, "spin_orbit_coupling_included": true, "bare_ionisation_energy_eV": 9.17, "bare_electron_affinity_eV": 2.45}, "film": {"formula": "TiSe2", "space_group": "P-3m1", "lattice_lengths_A": [3.546, 3.546, 6.074], "face": "(0001)", "cells_in_the_ending": 1, "outer_planes_before_relaxing": "Se, Ti at 1.5 Å", "on_the_relaxed_bare_face": "each element's outermost atom lies at a depth of 0.0 Å for Se and 1.5 Å for Ti", "note": "The lattice lengths are the unstrained crystal's, and the bare levels the strained film's.", "bare_work_function_eV": 5.63}, "fit": "7 cells of TiSe₂(0001) on 4 of GaPO₄(0001), with [5-4-10] along [2-1-10], in 81.2 Å² and 186 atoms; the film is strained by +3.2% and +3.2% in the plane and −1.6% along its normal", "values": {"electron_barrier_eV": 4.4, "hole_barrier_eV": 2.32, "work_of_separation_J_per_m2": 0.36, "shortest_distance_across_A": 2.51, "interface_dipole_eV": -1.22}, "standard_errors": {"electron_barrier_eV": 0.1, "hole_barrier_eV": 0.1, "interface_dipole_eV": 0.1}, "definitions": {"electron_barrier_eV": "The substrate's conduction edge less the Fermi level.", "hole_barrier_eV": "The Fermi level less the substrate's valence edge.", "work_of_separation_J_per_m2": "The energy to part the interface into two relaxed slabs, with the film still strained.", "shortest_distance_across_A": "The shortest distance between an atom of the substrate and one of the film.", "interface_dipole_eV": "How far joining raises the film's levels against the substrate's, from where a common vacuum level puts them.", "standard_errors": "Rough allowances for tied endings, a field in a slab, charge in r²SCAN's bands or a semimetal's gap on the k-mesh. They aren't statistical, and leave out the method's own error."}, "search": ["the learned potential PET-MAD, with D3's dispersion, relaxed 32 placings, and has a work of separation of 0.40 J/m² for this one", "GaPO₄(0001) is made neutral by a partly filled outer plane, and ends, before relaxing and in 2 cells of its face, in Ga, O₂ at 0.6 Å, O₂ at 1.4 Å, P₂ at 1.8 Å", "TiSe₂ ends, before relaxing and in one cell of its face, in Se, Ti at 1.5 Å"], "other_endings": [], "bonding": "shortest distance across 2.51 Å (Se–O, the film's atom first); contacts within 1.17 times their covalent radii and 0.7 Å of both atoms' shortest: Se–Ga 2.5 per nm² at 2.56–2.61 Å", "structure": {"cell_A": [[-4.842, 8.387, 0.0], [-4.842, -8.387, 0.0], [0.0, 0.0, 46.08]], "symbols": "Ga O O O O P P O O O O Ga Ga O O O O P P O O O O Ga Ga O O O O P P O O O O Ga Ga O O O O P P O O O O Ga Ga O O O O P P O O O O Ga Ga O O O O P P O O O O Ga Ga O O O O P P O O O O Ga Ga O O O O P P O O O O Ga Ga O O O O P P O O O O Ga Ga O O O O P P O O O O Ga Ga O O O O P P O O O O Ga Ga O O O O P P O O O O Ga Se Ti Se Se Ti Se Se Ti Se Se Ti Se Se Ti Se Se Ti Se Se Ti Se Se Ti Se Se Ti Se Se Ti Se Se Ti Se Se Ti Se Se Ti Se Se Ti Se", "substrate_atoms": 144, "positions_from_the_learned_potential_A": [[-5.22, 7.28, 8.12], [-3.88, -2.09, 6.85], [-6.32, 2.33, 7.11], [-1.69, -2.37, 8.14], [-4.09, 1.52, 8.22], [-3.26, -2.24, 8.15], [-5.54, 1.68, 8.31], [-1.22, 0.43, 8.79], [-6.32, 0.44, 8.78], [-3.64, -1.32, 9.34], [-6.1, 2.83, 9.42], [-2.67, 0.06, 10.03], [-7.44, -0.01, 10.12], [-3.65, 1.35, 10.81], [-8.47, 1.32, 10.81], [-1.68, -0.56, 11.51], [-6.52, -0.54, 11.61], [-5.94, 6.49, 11.99], [-5.94, -1.89, 11.99], [-4.47, -1.7, 12.39], [-6.89, 2.5, 12.39], [-1.82, -2.49, 13.2], [-4.24, 1.7, 13.2], [-3.52, -2.3, 13.83], [-5.94, 1.9, 13.83], [-1.77, 0.33, 14.47], [-6.62, 0.33, 14.47], [-3.56, -1.17, 15.28], [-5.98, 3.02, 15.28], [-2.66, -0.0, 15.67], [-7.5, -0.0, 15.67], [-3.56, 1.17, 16.06], [-8.4, 1.17, 16.06], [-1.77, -0.33, 16.88], [-6.62, -0.33, 16.88], [-5.94, 6.49, 17.51], [-5.94, -1.9, 17.51], [-4.24, -1.7, 18.14], [-6.67, 2.49, 18.14], [-2.05, -2.5, 18.96], [-4.47, 1.7, 18.96], [-3.51, -2.3, 19.35], [-5.94, 1.89, 19.35], [-1.66, 0.52, 19.74], [-6.5, 0.52, 19.74], [-3.67, -1.37, 20.55], [-6.09, 2.82, 20.55], [-2.65, -0.0, 21.19], [-7.49, -0.0, 21.19], [-3.67, 1.37, 21.82], [-8.51, 1.37, 21.82], [-1.66, -0.52, 22.63], [-6.5, -0.52, 22.63], [-1.14, -1.9, 23.04], [-5.99, -1.93, 23.09], [-4.58, -1.79, 23.65], [-6.99, 2.44, 23.44], [-1.97, -2.54, 24.13], [-4.26, 1.69, 24.21], [-3.47, -2.47, 25.1], [-5.97, 1.73, 24.73], [-2.28, 0.34, 25.66], [-6.39, 0.17, 25.55], [-4.03, -1.24, 26.48], [-6.1, 3.01, 26.03], [-3.16, 0.08, 26.92], [-7.19, -0.03, 26.85], [-4.2, 1.21, 27.12], [-7.39, 1.34, 27.54], [-2.41, -0.3, 28.13], [-6.37, -0.77, 27.94], [-5.16, -2.13, 27.84], [-7.64, 3.09, 8.12], [-1.46, 2.1, 6.85], [-3.89, 6.53, 7.11], [-4.11, -6.56, 8.14], [-6.51, -2.68, 8.22], [-5.68, -6.44, 8.15], [-7.96, -2.51, 8.31], [-3.64, -3.77, 8.79], [-3.9, 4.63, 8.78], [-6.06, -5.52, 9.34], [-8.52, -1.36, 9.42], [-5.1, -4.14, 10.03], [-5.02, 4.18, 10.12], [-6.07, -2.84, 10.81], [-6.05, 5.52, 10.81], [-4.11, -4.75, 11.51], [-4.1, 3.66, 11.61], [-8.36, 2.3, 11.99], [-3.51, 2.3, 11.99], [-2.05, 2.5, 12.39], [-4.47, 6.69, 12.39], [-4.24, -6.69, 13.2], [-6.67, -2.49, 13.2], [-1.1, 1.9, 13.83], [-3.52, 6.09, 13.83], [-4.19, -3.86, 14.47], [-4.19, 4.53, 14.47], [-5.98, -5.37, 15.28], [-8.4, -1.17, 15.28], [-5.08, -4.19, 15.67], [-5.08, 4.19, 15.67], [-5.98, -3.02, 16.06], [-5.98, 5.37, 16.06], [-4.19, -4.53, 16.88], [-4.19, 3.86, 16.88], [-8.36, 2.3, 17.51], [-3.52, 2.3, 17.51], [-1.82, 2.49, 18.14], [-4.24, 6.69, 18.14], [-4.47, -6.69, 18.96], [-6.89, -2.5, 18.96], [-1.09, 1.89, 19.35], [-3.51, 6.09, 19.35], [-4.08, -3.67, 19.74], [-4.08, 4.72, 19.74], [-6.09, -5.56, 20.55], [-8.51, -1.37, 20.55], [-5.07, -4.19, 21.19], [-5.07, 4.19, 21.19], [-6.09, -2.82, 21.82], [-6.09, 5.56, 21.82], [-4.08, -4.72, 22.63], [-4.08, 3.67, 22.63], [-3.61, -6.12, 23.05], [-3.51, 2.3, 23.03], [-2.06, 2.46, 23.49], [-4.56, 6.71, 23.56], [-4.39, -6.76, 24.23], [-6.92, -2.51, 24.16], [-1.24, 1.7, 24.96], [-8.44, -2.12, 25.08], [-4.39, -4.05, 25.35], [-4.45, 4.87, 25.86], [-5.9, -5.67, 26.49], [-8.45, -0.8, 26.44], [-5.31, -4.26, 26.57], [-5.71, 4.44, 26.6], [-6.37, -3.14, 26.68], [-2.02, -3.0, 26.6], [-4.5, -3.94, 27.87], [-5.33, 3.94, 28.04], [-5.66, 2.1, 27.89], [-6.89, -2.17, 39.23], [-4.11, 5.82, 37.75], [-2.74, 4.22, 36.27], [-6.89, -2.19, 33.3], [-4.15, 5.73, 31.83], [-2.74, 4.2, 30.35], [-4.12, 0.22, 39.23], [-6.18, -0.17, 37.75], [-4.81, -1.77, 36.27], [-4.17, 0.23, 33.28], [-6.34, -0.25, 31.82], [-4.78, -1.79, 30.37], [-3.43, -3.37, 39.23], [-5.49, -3.76, 37.75], [-4.12, -5.37, 36.27], [-3.47, -3.34, 33.33], [-5.52, -3.85, 31.82], [-4.12, -5.38, 30.4], [-6.19, -5.77, 39.23], [-3.42, 2.23, 37.75], [-2.05, 0.62, 36.27], [-6.2, -5.74, 33.37], [-3.34, 2.18, 31.85], [-2.01, 0.63, 30.46], [-0.66, -0.97, 39.23], [-2.73, -1.36, 37.75], [-6.2, 5.42, 36.27], [-0.63, -0.98, 33.38], [-2.63, -1.29, 31.93], [-6.22, 5.47, 30.39], [-4.81, 3.82, 39.23], [-6.88, 3.43, 37.75], [-5.5, 1.82, 36.27], [-4.83, 3.8, 33.31], [-6.95, 3.56, 31.84], [-5.52, 1.8, 30.39], [-7.58, 1.42, 39.23], [-4.8, -7.36, 37.75], [-8.27, -0.58, 36.27], [-7.54, 1.43, 33.32], [-4.77, -7.36, 31.9], [-8.33, -0.58, 30.38]], "relaxed_positions_A": [[-5.22, 7.28, 8.12], [-3.88, -2.09, 6.85], [-6.32, 2.33, 7.11], [-1.69, -2.37, 8.14], [-4.09, 1.52, 8.22], [-3.26, -2.24, 8.15], [-5.54, 1.68, 8.31], [-1.22, 0.43, 8.79], [-6.32, 0.44, 8.78], [-3.64, -1.32, 9.34], [-6.1, 2.83, 9.42], [-2.67, 0.06, 10.03], [-7.44, -0.01, 10.12], [-3.65, 1.35, 10.81], [-8.47, 1.32, 10.81], [-1.68, -0.56, 11.51], [-6.52, -0.54, 11.61], [-5.94, 6.49, 11.99], [-5.94, -1.89, 11.99], [-4.47, -1.7, 12.39], [-6.89, 2.5, 12.39], [-1.82, -2.49, 13.2], [-4.24, 1.7, 13.2], [-3.52, -2.3, 13.83], [-5.94, 1.9, 13.83], [-1.77, 0.33, 14.47], [-6.62, 0.33, 14.47], [-3.56, -1.17, 15.28], [-5.98, 3.02, 15.28], [-2.66, 0.0, 15.67], [-7.5, 0.0, 15.67], [-3.56, 1.17, 16.06], [-8.4, 1.17, 16.06], [-1.77, -0.33, 16.88], [-6.62, -0.33, 16.88], [-5.94, 6.49, 17.51], [-5.94, -1.9, 17.51], [-4.24, -1.7, 18.14], [-6.67, 2.49, 18.14], [-2.05, -2.5, 18.96], [-4.47, 1.7, 18.96], [-3.51, -2.3, 19.35], [-5.94, 1.89, 19.35], [-1.66, 0.52, 19.74], [-6.5, 0.52, 19.74], [-3.67, -1.37, 20.55], [-6.09, 2.82, 20.55], [-2.65, 0.0, 21.19], [-7.49, 0.0, 21.19], [-3.67, 1.37, 21.82], [-8.51, 1.37, 21.82], [-1.66, -0.52, 22.63], [-6.5, -0.52, 22.63], [-1.13, -1.9, 23.04], [-5.99, -1.92, 23.08], [-4.57, -1.78, 23.64], [-6.98, 2.45, 23.43], [-1.95, -2.54, 24.14], [-4.24, 1.69, 24.22], [-3.48, -2.48, 25.06], [-5.96, 1.72, 24.69], [-2.24, 0.32, 25.68], [-6.36, 0.17, 25.56], [-4.01, -1.24, 26.46], [-6.06, 2.99, 26.03], [-3.13, 0.05, 26.92], [-7.18, -0.03, 26.85], [-4.15, 1.2, 27.15], [-7.39, 1.33, 27.55], [-2.4, -0.34, 28.15], [-6.37, -0.78, 27.93], [-5.15, -2.13, 27.79], [-7.64, 3.09, 8.12], [-1.46, 2.1, 6.85], [-3.89, 6.53, 7.11], [-4.11, -6.56, 8.14], [-6.51, -2.68, 8.22], [-5.68, -6.44, 8.15], [-7.96, -2.51, 8.31], [-3.64, -3.77, 8.79], [-3.9, 4.63, 8.78], [-6.06, -5.52, 9.34], [-8.52, -1.36, 9.42], [-5.1, -4.14, 10.03], [-5.02, 4.18, 10.12], [-6.07, -2.84, 10.81], [-6.05, 5.52, 10.81], [-4.11, -4.75, 11.51], [-4.1, 3.66, 11.61], [-8.36, 2.3, 11.99], [-3.51, 2.3, 11.99], [-2.05, 2.5, 12.39], [-4.47, 6.69, 12.39], [-4.24, -6.69, 13.2], [-6.67, -2.49, 13.2], [-1.1, 1.9, 13.83], [-3.52, 6.09, 13.83], [-4.19, -3.86, 14.47], [-4.19, 4.53, 14.47], [-5.98, -5.37, 15.28], [-8.4, -1.17, 15.28], [-5.08, -4.19, 15.67], [-5.08, 4.19, 15.67], [-5.98, -3.02, 16.06], [-5.98, 5.37, 16.06], [-4.19, -4.53, 16.88], [-4.19, 3.86, 16.88], [-8.36, 2.3, 17.51], [-3.52, 2.3, 17.51], [-1.82, 2.49, 18.14], [-4.24, 6.69, 18.14], [-4.47, -6.69, 18.96], [-6.89, -2.5, 18.96], [-1.09, 1.89, 19.35], [-3.51, 6.09, 19.35], [-4.08, -3.67, 19.74], [-4.08, 4.72, 19.74], [-6.09, -5.56, 20.55], [-8.51, -1.37, 20.55], [-5.07, -4.19, 21.19], [-5.07, 4.19, 21.19], [-6.09, -2.82, 21.82], [-6.09, 5.56, 21.82], [-4.08, -4.72, 22.63], [-4.08, 3.67, 22.63], [-3.61, -6.11, 23.05], [-3.51, 2.3, 23.02], [-2.05, 2.47, 23.49], [-4.55, 6.72, 23.56], [-4.37, -6.76, 24.23], [-6.91, -2.51, 24.16], [-1.23, 1.69, 24.94], [-8.43, -2.12, 25.07], [-4.39, -4.06, 25.35], [-4.44, 4.88, 25.87], [-5.9, -5.67, 26.48], [-8.44, -0.8, 26.42], [-5.32, -4.27, 26.56], [-5.71, 4.43, 26.6], [-6.38, -3.15, 26.66], [-2.03, -3.03, 26.6], [-4.51, -3.94, 27.87], [-5.32, 3.92, 28.04], [-5.65, 2.09, 27.82], [-6.89, -2.17, 39.29], [-4.12, 5.82, 37.82], [-2.74, 4.22, 36.34], [-6.89, -2.2, 33.29], [-4.17, 5.77, 31.83], [-2.75, 4.2, 30.34], [-4.13, 0.22, 39.29], [-6.19, -0.17, 37.82], [-4.82, -1.78, 36.34], [-4.17, 0.22, 33.27], [-6.3, -0.21, 31.84], [-4.79, -1.8, 30.35], [-3.43, -3.37, 39.29], [-5.5, -3.76, 37.82], [-4.13, -5.37, 36.34], [-3.46, -3.35, 33.31], [-5.55, -3.83, 31.83], [-4.12, -5.38, 30.38], [-6.2, -5.77, 39.29], [-3.42, 2.23, 37.82], [-2.05, 0.62, 36.34], [-6.19, -5.76, 33.34], [-3.37, 2.21, 31.85], [-2.03, 0.63, 30.44], [-0.67, -0.98, 39.29], [-2.73, -1.37, 37.82], [-6.2, 5.41, 36.34], [-0.63, -0.98, 33.35], [-2.66, -1.31, 31.89], [-6.22, 5.44, 30.38], [-4.82, 3.82, 39.29], [-6.88, 3.43, 37.82], [-5.51, 1.82, 36.34], [-4.82, 3.79, 33.3], [-6.96, 3.5, 31.86], [-5.52, 1.8, 30.36], [-7.58, 1.42, 39.29], [-4.81, -7.36, 37.82], [-8.28, -0.58, 36.34], [-7.56, 1.42, 33.31], [-4.8, -7.36, 31.82], [-8.31, -0.59, 30.37]], "largest_force_eV_per_A": 0.049}, "notes_on_the_results": {"warnings": ["GaPO₄'s bare levels, and so the dipole, are those of its partly filled plane, and may be far from a real surface's. So may the line-up, where the crystals hardly bond.", "TiSe₂ has few states at its Fermi level, which its faces, strain or doping can therefore move, and it's calculated without spin–orbit coupling. On this k-mesh its slab shows a gap of 0.19 eV, within which that level is unsure, and the standard errors allow half of it.", "The joined cell has rearranged, moving an atom of Ga in GaPO₄ by 2.3 Å, and another search could end elsewhere.", "Alone, the slab of GaPO₄ has rearranged, moving an atom of Ga by 2.3 Å, much as in the joined cell. Its bare levels are that slab's, and the work is measured against it."]}, "run_times": ["structure search with the learned potential PET-MAD and D3 (186 atoms): 667 s on 16 vCPUs (AMD EPYC).", "r²SCAN+rVV10 potentials and edges of a bulk crystal in our DFT code (18 atoms): 11 s on 16 vCPUs (AMD EPYC).", "HSE06 band edges of a bulk crystal in our DFT code (18 atoms): 16 s on 16 vCPUs (AMD EPYC).", "r²SCAN+rVV10 relaxation of a slab in our DFT code, 3 runs (42 to 186 atoms): 59 to 513 s each on 16 vCPUs (Intel Xeon).", "r²SCAN+rVV10 single point of a slab in our DFT code, 2 runs (144 to 186 atoms): 119 to 363 s each on 60 vCPUs (AMD EPYC).", "r²SCAN+rVV10 single point of a slab in our DFT code (42 atoms): 81 s on 16 vCPUs (Intel Xeon)."]}